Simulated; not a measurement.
{"material": "amorphous As₅₂Se₄₈", "family": "chalcogenide glasses", "design": {"Ge": 0, "As": 52, "Sb": 0, "Si": 0, "Ga": 0, "chalcogens": {"Se": 100}}, "nominal_atomic_percent": {"As": 52, "Se": 48.0}, "method": "One small cell of this glass, which a learned potential quenched from the melt. r²SCAN-D3 in the DFT code relaxed the atoms without spin, in a cell whose volume the potential had set, and HSE06 was run on the result. A gap lies between a cell's highest filled and lowest empty levels at Γ. The gap without tail states leaves about four orbitals per hundred atoms out of each band. The formation energy is from the elements' crystals, with no correction. The quench is many orders of magnitude faster than any real melt's, and the glass has no hydrogen or pores, so a deposited film may be denser or lighter. This composition may crystallise or unmix when it is really melted. In tests r²SCAN-D3 lowered the potential's resting cells by 20 to 75 meV/atom, so the potential's structures are approximate.", "check_against_measurements": "None of these values has been checked against measurements.", "atoms_in_the_cell": {"As": 42, "Se": 39}, "shows_crystalline_order": false, "formation_energy_ev_per_atom": 0.021, "r2scan_gap_ev": 0.437, "r2scan_gap_without_tail_states_ev": 1.225, "hse06_gap_ev": 0.776, "hse06_gap_without_tail_states_ev": 1.654, "relaxation": {"converged": true, "steps": 26, "energy_change_ev": -2.436, "largest_force_left_ev_per_angstrom": 0.056}, "structure_from_the_learned_potential": {"cubic_cell_side_angstrom": 13.418, "positions_angstrom": {"As": [[9.551, 5.197, 8.793], [5.13, 5.32, 7.961], [3.043, 12.858, 5.495], [12.217, 1.253, 11.536], [1.809, 3.291, 2.642], [12.799, 6.62, 12.155], [11.687, 13.298, 1.301], [12.258, 12.303, 12.201], [11.088, 3.161, 2.55], [4.469, 9.27, 1.675], [7.554, 12.829, 6.673], [1.023, 9.513, 8.027], [1.795, 7.502, 6.766], [5.982, 7.302, 1.527], [12.81, 6.987, 6.337], [10.171, 1.364, 8.88], [6.449, 0.02, 13.03], [5.085, 1.344, 1.212], [12.948, 8.561, 4.409], [7.662, 11.589, 4.522], [5.903, 3.751, 13.338], [2.918, 2.155, 12.7], [2.684, 2.687, 6.188], [7.127, 7.564, 12.781], [5.401, 6.847, 4.768], [3.788, 0.511, 11.079], [1.568, 0.505, 0.579], [11.006, 6.557, 1.72], [7.683, 3.623, 9.403], [11.948, 9.824, 0.933], [12.499, 0.491, 9.19], [8.362, 1.098, 0.832], [5.242, 8.405, 11.356], [13.316, 6.818, 2.653], [1.429, 3.098, 10.909], [0.524, 6.448, 9.937], [5.595, 10.883, 7.208], [9.532, 11.411, 7.343], [7.746, 9.953, 12.957], [5.01, 4.978, 1.945], [9.681, 5.734, 11.284], [10.214, 0.278, 4.522]], "Se": [[1.495, 8.635, 10.22], [13.19, 3.712, 1.411], [12.035, 11.641, 9.76], [5.398, 10.725, 4.824], [11.605, 4.53, 12.028], [9.5, 12.339, 1.196], [12.14, 8.803, 7.758], [6.44, 7.053, 6.942], [6.137, 5.295, 10.156], [6.109, 1.267, 11.014], [1.157, 0.827, 6.097], [11.203, 3.514, 8.399], [0.596, 8.526, 1.119], [6.385, 10.741, 1.389], [5.541, 4.468, 4.292], [8.123, 3.956, 0.426], [10.255, 8.75, 2.328], [6.91, 1.075, 2.783], [2.445, 5.286, 10.807], [2.705, 5.213, 1.443], [1.512, 4.343, 4.788], [1.238, 12.24, 12.291], [7.343, 7.552, 3.466], [10.482, 5.254, 3.648], [11.915, 1.998, 4.469], [1.927, 8.758, 4.734], [11.392, 12.495, 6.253], [8.959, 9.854, 5.595], [3.925, 12.495, 7.729], [10.886, 7.819, 11.3], [2.84, 1.911, 9.361], [4.303, 1.419, 4.883], [3.505, 9.046, 12.904], [6.515, 3.441, 7.302], [12.735, 11.514, 2.478], [9.832, 1.333, 11.293], [3.466, 12.92, 1.667], [8.623, 1.491, 5.863], [6.371, 10.51, 11.048]]}}, "structure_relaxed_by_dft": {"cubic_cell_side_angstrom": 13.418, "positions_angstrom": {"As": [[9.929, 4.941, 8.06], [5.166, 5.003, 7.889], [3.075, 12.859, 5.033], [12.353, 1.368, 11.814], [1.847, 3.62, 2.916], [12.239, 7.223, 11.744], [11.82, 0.018, 1.531], [12.021, 12.49, 12.574], [11.075, 3.132, 2.639], [4.598, 9.156, 1.61], [7.594, 12.143, 7.168], [1.077, 10.003, 8.267], [2.407, 8.644, 6.659], [6.135, 7.204, 1.617], [13.089, 7.097, 6.419], [10.77, 1.425, 8.853], [6.489, 0.299, 13.189], [4.935, 1.363, 1.389], [12.783, 8.733, 4.726], [7.539, 10.902, 5.034], [5.797, 3.957, 11.89], [2.791, 2.389, 12.691], [1.64, 2.164, 6.165], [7.657, 7.486, 13.111], [5.469, 6.794, 4.759], [3.693, 0.946, 10.906], [1.484, 0.627, 0.575], [11.469, 6.462, 1.801], [8.144, 3.256, 8.633], [12.166, 9.862, 0.896], [12.929, 0.382, 9.546], [8.283, 1.293, 1.19], [5.754, 7.917, 11.482], [0.076, 7.083, 3.058], [1.363, 3.415, 10.894], [0.498, 6.84, 9.914], [4.379, 10.162, 7.229], [9.813, 10.947, 7.527], [7.962, 9.959, 13.117], [4.974, 4.878, 1.891], [9.677, 5.336, 10.609], [10.009, 0.097, 4.691]], "Se": [[1.854, 8.812, 10.233], [13.25, 3.672, 1.552], [11.97, 11.693, 9.841], [5.243, 10.102, 4.975], [11.719, 4.844, 11.733], [9.533, 12.674, 1.099], [12.435, 8.724, 8.051], [6.465, 6.832, 6.946], [6.836, 5.094, 9.7], [6.168, 1.555, 11.122], [0.79, 0.253, 4.938], [11.828, 3.481, 8.177], [0.706, 8.505, 1.248], [6.416, 10.685, 1.411], [5.818, 4.457, 4.065], [7.583, 4.179, 13.2], [10.353, 8.622, 1.962], [6.652, 0.823, 2.987], [1.897, 5.627, 11.605], [2.779, 5.805, 2.334], [0.959, 4.195, 5.048], [1.034, 12.293, 12.411], [7.46, 7.488, 3.533], [10.446, 5.231, 3.621], [11.254, 2.202, 4.854], [1.669, 9.89, 4.748], [11.347, 12.277, 6.258], [8.911, 9.217, 6.056], [3.651, 12.468, 7.358], [10.141, 7.72, 10.621], [3.197, 2.665, 9.361], [3.796, 1.818, 5.158], [3.864, 8.534, 12.861], [6.333, 3.081, 7.023], [12.573, 11.466, 2.654], [10.087, 1.978, 11.144], [3.452, 12.87, 1.379], [8.224, 0.795, 6.218], [6.762, 10.036, 11.001]]}}, "run_times": ["a learned potential's quench at 0.5 K/ps in LAMMPS, 4 melts to a run, 4 runs (400 atoms): 7,286 to 7,372 s each on 4 vCPUs (Intel Xeon).", "a learned potential's quench of 6 small cells in LAMMPS (81 atoms): 247 s on 4 vCPUs (Intel Xeon).", "r²SCAN-D3 relaxation, 6 runs (80 to 81 atoms): 125 to 419 s each on 16 vCPUs (AMD EPYC).", "r²SCAN-D3 single point, 6 runs (80 to 81 atoms): 9 to 20 s each on 16 vCPUs (AMD EPYC, Intel Xeon).", "HSE06 single point, 6 runs (80 to 81 atoms): 29 to 55 s each on 16 vCPUs (AMD EPYC, Intel Xeon)."]}